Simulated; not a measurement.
{"series": "Clean interfaces of conductors with Al-terminated α-Al2O3(0001)", "what_changes": "the wire, with the strain and turn that fit the partner to it", "about": "These values are gathered from the members' own records, and the series may have further members that aren't given here. A pair of members is compared in the methods that have both. The methods disagree on it if two put it in opposite orders, each by more than any stated margin, and it's otherwise too close to tell if one is within that margin. Signs are counted likewise. A percentage is null where the mean size is within the margin. Agreement between methods doesn't show that they're right.", "quantities": [{"quantity": "the work of adhesion, in J/m²", "methods_and_checks": ["The other methods are single points on those structures, scaled to their own volumes of the wire. This sort missed its lab check, of works of adhesion. Differences between pairs were off by 1.35 J/m², or 143% of their measured size. Ours was the weakest of the one to three interfaces that we calculated for a pair. Those are at 0 K, and their bare faces can be far more reactive than real ones, while most measurements were made hot."], "members": [{"member": "coincidence interface of Si-terminated CoSi2(111) with Al-terminated α-Al2O3(0001)", "note": "The partner is strained by up to 4.5%, which a thick film wouldn't be. For the parted cell the DFT code warned of lost_moment (in PBEsol and RPBE). ", "r²SCAN": 0.72, "r²SCAN+rVV10": 1.05, "PBEsol": 0.73, "RPBE": 0.3}, {"member": "coincidence interface of Al(111) with Al-terminated α-Al2O3(0001)", "r²SCAN": 0.91, "r²SCAN+rVV10": 1.21, "PBEsol": 0.96, "RPBE": 0.5}, {"member": "coincidence interface of Cu(111) with Al-terminated α-Al2O3(0001)", "note": "The partner is strained by up to 4.2%, which a thick film wouldn't be.", "r²SCAN": 1.06, "r²SCAN+rVV10": 1.5, "PBEsol": 1.09, "RPBE": 0.36}, {"member": "coherent interface of C54 TiSi2(001) with Al-terminated α-Al2O3(0001)", "note": "The searches didn't all end on one form, so a lower one may have been missed. The slab has an electronic state 0.11 eV below the one in which it was relaxed. The works take that state, with no new relaxation. For the slab the DFT code warned of lost_moment (in PBEsol). For the parted cell the DFT code warned of lost_moment (in PBEsol).", "r²SCAN": 1.21, "r²SCAN+rVV10": 1.54, "PBEsol": 1.1, "RPBE": 0.66}, {"member": "coincidence interface of Ir(111) with Al-terminated α-Al2O3(0001)", "r²SCAN": 1.23, "r²SCAN+rVV10": 1.76, "PBEsol": 1.25, "RPBE": 0.57}, {"member": "coincidence interface of Rh(111) with Al-terminated α-Al2O3(0001)", "note": "For the cell that is parted in the wire the DFT code warned of unconfirmed_state (in PBEsol).", "r²SCAN": 1.43, "r²SCAN+rVV10": 1.95, "PBEsol": 1.45, "RPBE": 0.71}, {"member": "coincidence interface of Mo(110) with Al-terminated α-Al2O3(0001)", "note": "The partner is strained by up to 3.9%, which a thick film wouldn't be. For the cell that is parted in the wire the DFT code warned of lost_moment (in PBEsol and RPBE) and uncompensated_moments (in r²SCAN, r²SCAN+rVV10, PBEsol and RPBE).", "r²SCAN": 1.47, "r²SCAN+rVV10": 1.9, "PBEsol": 1.62, "RPBE": 0.99}, {"member": "coincidence interface of W(110) with Al-terminated α-Al2O3(0001)", "note": "The partner is strained by up to 3.4%, which a thick film wouldn't be. For the cell that is parted in the wire the DFT code warned of lost_moment (in PBEsol and RPBE). ", "r²SCAN": 1.47, "r²SCAN+rVV10": 1.91, "PBEsol": 1.59, "RPBE": 0.99}, {"member": "coincidence interface of Ru(0001) with Al-terminated α-Al2O3(0001)", "note": "For the cell that is parted in the wire the DFT code warned of changed_order (in r²SCAN+rVV10), lost_moment (in r²SCAN, r²SCAN+rVV10, PBEsol and RPBE) and unconfirmed_state (in r²SCAN+rVV10).", "r²SCAN": 1.55, "r²SCAN+rVV10": 2.06, "PBEsol": 1.58, "RPBE": 0.85}, {"member": "coincidence interface of NiAl(110) with Al-terminated α-Al2O3(0001)", "note": "The partner is strained by up to 3.7%, which a thick film wouldn't be. The searches didn't all end on one form, so a lower one may have been missed. Atoms of the wire have joined the partner's first layer, which is of their element, and so changed its termination. The work of separation splits that layer arbitrarily.", "r²SCAN": 1.97, "r²SCAN+rVV10": 2.37, "PBEsol": 2.06, "RPBE": 1.35}, {"member": "coincidence interface of RuAl(110) with Al-terminated α-Al2O3(0001)", "note": "The searches didn't all end on one form, so a lower one may have been missed. Atoms of the wire have joined the partner's first layer, which is of their element, and so changed its termination. The work of separation splits that layer arbitrarily. The slab has an electronic state 0.06 eV below the one in which it was relaxed. The works take that state, with no new relaxation. For the slab the DFT code warned of lost_moment (in PBEsol and RPBE). For the parted cell the DFT code warned of lost_moment (in PBEsol). For the cell that is parted in the wire the DFT code warned of lost_moment (in PBEsol) and unconfirmed_state (in r²SCAN).", "r²SCAN": 1.97, "r²SCAN+rVV10": 2.38, "PBEsol": 2.11, "RPBE": 1.42}], "agreement": {"margin": 0.05, "all methods": {"on_each_member's_sign": {"agree": 11, "disagree": 0}, "on_each_pair's_order": {"agree": 45, "disagree": 4, "too_close_to_tell": 6}}, "r²SCAN+rVV10 against r²SCAN": {"on_each_member's_sign": {"agree": 11, "disagree": 0}, "on_each_pair's_order": {"agree": 49, "disagree": 0, "too_close_to_tell": 6}, "mean_difference": 0.422, "mean_absolute_difference_as_percent_of_the_mean_size": 31.0, "mean_absolute_difference_in_changes_between_members_as_percent_of_their_mean_size": 20.1}, "PBEsol against r²SCAN": {"on_each_member's_sign": {"agree": 11, "disagree": 0}, "on_each_pair's_order": {"agree": 47, "disagree": 0, "too_close_to_tell": 8}, "mean_difference": 0.05, "mean_absolute_difference_as_percent_of_the_mean_size": 5.1, "mean_absolute_difference_in_changes_between_members_as_percent_of_their_mean_size": 17.9}, "RPBE against r²SCAN": {"on_each_member's_sign": {"agree": 11, "disagree": 0}, "on_each_pair's_order": {"agree": 46, "disagree": 3, "too_close_to_tell": 6}, "mean_difference": -0.572, "mean_absolute_difference_as_percent_of_the_mean_size": 42.0, "mean_absolute_difference_in_changes_between_members_as_percent_of_their_mean_size": 29.6}}}]}